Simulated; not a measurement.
{"subject": "Diffusion of H along the Σ5 (310)[001] symmetric tilt boundary of Mo (bcc)", "series": ["Solutes and the host's own atoms diffusing along the Σ5 (310)[001] symmetric tilt boundary of Mo (bcc), in which the moving element changes", "Diffusion of H along grain boundaries of Mo (bcc), in which the boundary changes", "Diffusion of H along the Σ5 (310)[001] symmetric tilt boundary of metals, in which the host changes"], "method": "Plane-wave PAW r²SCAN, at a cutoff of 510 eV, with no spin–orbit coupling, zero-point energy, tunnelling or entropy. The periodic cell has 130 sites and one defect, 9.3 Å from its images. Its size is fixed, as are the atoms at its second boundary, 13.2 Å away. The perfect crystal's cell has 128 sites, and meshes that are about as dense. A learned potential proposed the defect's forms and the hops between them, some of several atoms at once, within about 4.5 Å of the boundary. An optimiser of ours then relaxed on r²SCAN's forces the forms that might be lowest, and the forms and saddles of the lowest routes, aiming at 0.03 eV/Å, on 5 k-points and with a Gaussian smearing of 0.25 eV. Those runs had no spin. Hops in which atoms pass from site to site in a ring round the cell were left out. Each relaxed hop was traced from end to end, in steps that move no atom by more than about 0.7 Å, so a short one may have no points but its ends and its top. No frequencies were calculated. Each energy is a single point on 26 k-points, with a search for lower electronic states, extrapolated from a smearing of 0.15 eV. There the program solves a few k-points and interpolates to the rest, and the search's trials take a coarser mesh. The other methods are such single points on r²SCAN's deciding structures, on 26 k-points, scaled to their own volume of Mo: PBEsol (480 eV, lengths × 0.9932) and RPBE (480 eV, lengths × 1.008). Lengths, charges and moments are r²SCAN's. A route is a chain of hops that carries H on without end, at least partly along the named direction, and its migration barrier is its highest point over that defect's lowest form. Each activation energy counts from the lowest state in its own cell, so where the boundary binds the mover it can have a higher one than the crystal and still carry more. An activation energy adds the cost of forming that defect from the lowest state of H in the same cell, with the host's atoms taken from or given to the perfect crystal. H was made to travel only as an interstitial.", "known_errors": "In random cases without a gap, a second search, twice as hard and on another potential, changed the easiest direction's value by 0.03 eV on average (2% of the mean value), and by over 0.1 eV in 4 of 32, and the other direction's by 0.02 eV on average (1% of the mean value), and by over 0.1 eV in 3 of 32. In tests, mostly of metals' grain boundaries, a new search in a cell of about twice the area changed the easiest direction's value by 0.15 eV on average (8% of the mean value), and by over 0.1 eV in 7 of 12, and the other direction's by 0.13 eV on average (6% of the mean value), and by over 0.1 eV in 3 of 11. One ordered boundary or interface at 0 K isn't a real one, which is more disordered and has many routes.", "lab_check": "This sort missed its lab check, of activation energies in metals. Differences between guests in one metal were off by 0.41 eV, or 148% of their measured size. Differences between metals' self-diffusion were off by 0.50 eV, or 54% of their measured size. Most guests' measurements are of the triple product, which includes segregation, and were compared with the route's top over the guest in the perfect crystal. The median of three of our higher-energy boundaries stood for a polycrystal. Each was taken in its easiest direction, though a real polycrystal needs the harder ones too.", "clean_boundary": {"method": "r²SCAN", "crystal": "bcc", "sigma": 5, "disorientation_deg": 36.87, "energy_J_m2": 1.835, "excess_volume_A": 0.24, "work_of_separation_J_m2": 4.91, "roomiest_hole_radius_A": 2.19, "roomiest_hole_radius_in_the_bulk_A": 1.76, "repeat_in_coincidence_cells": 1, "found_by": "A search of 1,734 trials on interatomic potentials, ranked by the learned PET-MAD, varied the grains' slide, the boundary's number of atoms and its repeat, at the crystal's composition. r²SCAN relaxed the lowest candidates, and this is the lowest of those that ended soundly, or the simplest that ties with it."}, "in_the_perfect_crystal": [{"defect": "H on a site", "searched": {"PET-MAD": {"starts": 5, "forms": 1}, "r²SCAN": {"forms": 1}}, "forms": [{"form": "A", "H": {"neighbours_A": {"Mo": [1.88, 2.21, 2.23, 2.26, 2.28]}, "next_atom_beyond_those_A": 3.34, "Voronoi_volume_A3": 13.6, "from_the_nearest_Mo_site_A": 1.26, "Bader_charge_e": -0.41}, "over_the_lowest_form_eV": {"r²SCAN": 0.0}}], "lowest_form_over_the_lowest_state_of_H_here_eV": {"r²SCAN": 2.03, "PBEsol": 1.92, "RPBE": 1.8}}, {"defect": "H as an interstitial", "searched": {"PET-MAD": {"starts": 18, "forms": 1, "paths": 12}, "r²SCAN": {"forms": 1, "paths": 2, "further_tops_looked_at": 1}}, "forms": [{"form": "A", "H": {"neighbours_A": {"Mo": [1.83, 1.83, 1.83, 1.83]}, "next_atom_beyond_those_A": 2.85, "Voronoi_volume_A3": 8.8, "Bader_charge_e": -0.56}, "over_the_lowest_form_eV": {"r²SCAN": 0.0}}], "lowest_form_over_the_lowest_state_of_H_here_eV": {"r²SCAN": 0.0, "PBEsol": 0.0, "RPBE": 0.0}, "main_hops": [{"hop": 1, "between_forms": ["A", "A"], "atoms_that_move_A": [["H", 1.11]], "H_at_the_top": {"neighbours_A": {"Mo": [1.77, 1.77, 1.82]}, "next_atom_beyond_those_A": 2.28, "Voronoi_volume_A3": 8.8, "Bader_charge_e": -0.54}, "top_over_its_two_ends_eV": {"r²SCAN": [0.17, 0.17]}, "top_over_the_lowest_form_eV": {"r²SCAN": 0.17}}], "lowest_route_in_any_direction": {"hops_in_a_repeat": 3, "repeat_A": 2.74, "highest_hop": 1, "migration_barrier_eV": {"r²SCAN": 0.17, "PBEsol": 0.16, "RPBE": 0.16}}}], "at_the_boundary": [{"defect": "H on a site", "searched": {"PET-MAD": {"starts": 21, "forms": 6}, "r²SCAN": {"forms": 3}}, "forms": [{"form": "A", "H": {"height_A": 1.24, "neighbours_A": {"Mo": [1.93, 2.01, 2.13, 2.26]}, "next_atom_beyond_those_A": 2.71, "Voronoi_volume_A3": 13.5, "from_the_nearest_Mo_site_A": 1.25, "Bader_charge_e": -0.44}, "over_the_lowest_form_eV": {"r²SCAN": 0.0}}, {"form": "B", "H": {"height_A": 1.6, "neighbours_A": {"Mo": [1.9, 2.04, 2.05, 2.26]}, "next_atom_beyond_those_A": 2.79, "Voronoi_volume_A3": 13.0, "from_the_nearest_Mo_site_A": 1.24, "Bader_charge_e": -0.43}, "over_the_lowest_form_eV": {"r²SCAN": 0.02}}], "lowest_form_over_the_lowest_state_of_H_here_eV": {"r²SCAN": 1.81, "PBEsol": 1.88, "RPBE": 1.68}}, {"defect": "H as an interstitial", "searched": {"PET-MAD": {"starts": 84, "forms": 26, "paths": 182}, "r²SCAN": {"forms": 6, "paths": 8, "further_tops_looked_at": 4}}, "forms": [{"form": "A", "H": {"height_A": 0.04, "neighbours_A": {"Mo": [2.0, 2.0, 2.15, 2.21, 2.38, 2.43]}, "next_atom_beyond_those_A": 2.86, "Voronoi_volume_A3": 10.3, "Bader_charge_e": -0.45}, "over_the_lowest_form_eV": {"r²SCAN": 0.0}}, {"form": "B", "H": {"height_A": 0.41, "neighbours_A": {"Mo": [1.98, 2.02, 2.09, 2.12, 2.19]}, "next_atom_beyond_those_A": 2.79, "Voronoi_volume_A3": 10.2, "Bader_charge_e": -0.45}, "over_the_lowest_form_eV": {"r²SCAN": 0.03}}, {"form": "C", "H": {"height_A": 0.36, "neighbours_A": {"Mo": [1.86, 1.88, 1.9, 1.9]}, "next_atom_beyond_those_A": 2.83, "Voronoi_volume_A3": 10.2, "Bader_charge_e": -0.52}, "over_the_lowest_form_eV": {"r²SCAN": 0.29}}, {"form": "D", "H": {"height_A": 0.75, "neighbours_A": {"Mo": [1.87, 1.87, 1.88, 1.96]}, "next_atom_beyond_those_A": 2.69, "Voronoi_volume_A3": 10.0, "Bader_charge_e": -0.52}, "over_the_lowest_form_eV": {"r²SCAN": 0.32}}, {"form": "E", "H": {"height_A": 1.4, "neighbours_A": {"Mo": [1.91, 1.91, 1.91, 1.93]}, "next_atom_beyond_those_A": 2.63, "Voronoi_volume_A3": 9.4, "Bader_charge_e": -0.51}, "over_the_lowest_form_eV": {"r²SCAN": 0.41}}, {"form": "F", "H": {"height_A": 1.24, "neighbours_A": {"Mo": [1.9, 1.9, 1.9, 1.92]}, "next_atom_beyond_those_A": 2.64, "Voronoi_volume_A3": 9.4, "Bader_charge_e": -0.51}, "over_the_lowest_form_eV": {"r²SCAN": 0.43}}], "lowest_form_over_the_lowest_state_of_H_here_eV": {"r²SCAN": 0.0, "PBEsol": 0.0, "RPBE": 0.0}, "main_hops": [{"hop": 1, "between_forms": ["A", "B"], "atoms_that_move_A": [["H", 0.88]], "H_at_the_top": {"height_A": 0.31, "neighbours_A": {"Mo": [1.97, 2.05, 2.18, 2.24, 2.33, 2.45, 2.61]}, "next_atom_beyond_those_A": 3.05, "Voronoi_volume_A3": 10.2, "Bader_charge_e": -0.43}, "top_over_its_two_ends_eV": {"r²SCAN": [0.05, 0.02]}, "top_over_the_lowest_form_eV": {"r²SCAN": 0.05}}, {"hop": 2, "between_forms": ["B", "C"], "atoms_that_move_A": [["H", 1.58]], "H_at_the_top": {"height_A": 0.36, "neighbours_A": {"Mo": [1.86, 1.86, 1.87]}, "next_atom_beyond_those_A": 2.31, "Voronoi_volume_A3": 10.4, "Bader_charge_e": -0.47}, "top_over_its_two_ends_eV": {"r²SCAN": [0.37, 0.12]}, "top_over_the_lowest_form_eV": {"r²SCAN": 0.41}}, {"hop": 3, "between_forms": ["B", "B"], "atoms_that_move_A": [["H", 2.25]], "H_at_the_top": {"height_A": 0.0, "neighbours_A": {"Mo": [1.81, 1.82, 1.82]}, "next_atom_beyond_those_A": 2.61, "Voronoi_volume_A3": 11.2, "Bader_charge_e": -0.48}, "top_over_its_two_ends_eV": {"r²SCAN": [0.38, 0.38]}, "top_over_the_lowest_form_eV": {"r²SCAN": 0.41}}, {"hop": 4, "between_forms": ["D", "E"], "atoms_that_move_A": [["H", 0.92]], "H_at_the_top": {"height_A": 1.18, "neighbours_A": {"Mo": [1.86, 1.89, 1.89, 2.19, 2.32]}, "next_atom_beyond_those_A": 2.86, "Voronoi_volume_A3": 9.6, "Bader_charge_e": -0.5}, "top_over_its_two_ends_eV": {"r²SCAN": [0.12, 0.03]}, "top_over_the_lowest_form_eV": {"r²SCAN": 0.44}}, {"hop": 5, "between_forms": ["C", "F"], "atoms_that_move_A": [["H", 1.03]], "H_at_the_top": {"height_A": 0.96, "neighbours_A": {"Mo": [1.86, 1.87, 1.88, 2.16, 2.37]}, "next_atom_beyond_those_A": 2.86, "Voronoi_volume_A3": 9.8, "Bader_charge_e": -0.5}, "top_over_its_two_ends_eV": {"r²SCAN": [0.16, 0.02]}, "top_over_the_lowest_form_eV": {"r²SCAN": 0.45}}, {"hop": 6, "between_forms": ["E", "F"], "atoms_that_move_A": [["H", 0.78]], "H_at_the_top": {"height_A": 1.35, "neighbours_A": {"Mo": [1.88, 1.9, 1.92, 2.18, 2.25]}, "next_atom_beyond_those_A": 2.71, "Voronoi_volume_A3": 9.3, "Bader_charge_e": -0.49}, "top_over_its_two_ends_eV": {"r²SCAN": [0.04, 0.03]}, "top_over_the_lowest_form_eV": {"r²SCAN": 0.45}}], "lowest_route_along_[001]": {"hops_in_a_repeat": 3, "repeat_A": {"[001]": 3.15, "[1-30]": 0.0}, "highest_hop": 3, "migration_barrier_eV": {"r²SCAN": 0.41, "PBEsol": 0.46, "RPBE": 0.39}}, "lowest_route_along_[1-30]": {"hops_in_a_repeat": 6, "repeat_A": {"[001]": 1.58, "[1-30]": 4.98}, "highest_hop": 6, "migration_barrier_eV": {"r²SCAN": 0.45, "PBEsol": 0.46, "RPBE": 0.42}}}], "result": {"in the perfect crystal": {"carried_in_r²SCAN_by": "H as an interstitial", "activation_energy_eV": {"r²SCAN": 0.17, "PBEsol": 0.16, "RPBE": 0.16}}, "along [001]": {"carried_in_r²SCAN_by": "H as an interstitial", "activation_energy_eV": {"r²SCAN": 0.41, "PBEsol": 0.46, "RPBE": 0.39}}, "along [1-30]": {"carried_in_r²SCAN_by": "H as an interstitial", "activation_energy_eV": {"r²SCAN": 0.45, "PBEsol": 0.46, "RPBE": 0.42}}, "segregation_energy_eV_negative_if_bound": {"r²SCAN": -0.77, "PBEsol": -0.85, "RPBE": -0.74}, "easiest_top_over_the_lowest_state_in_the_perfect_crystal_eV": {"r²SCAN": -0.36, "PBEsol": -0.38, "RPBE": -0.35}, "easiest_direction_less_the_perfect_crystal_eV": {"r²SCAN": 0.24, "PBEsol": 0.3, "RPBE": 0.23}, "agreement": "The methods agree on the sign. In r²SCAN, PBEsol and RPBE the activation energy is higher along the boundary. They span 0.07 eV, or 23% of the largest.", "with_the_segregation_energy_counted": {"about": "That difference plus the segregation energy is the change in the activation energy of the flux of H, while it's dilute and in equilibrium with the perfect crystal. A strongly bound one soon fills its sites, and then gains less.", "easiest_direction_less_the_perfect_crystal_eV": {"r²SCAN": -0.53, "PBEsol": -0.55, "RPBE": -0.51}, "agreement": "The methods agree on the sign. In r²SCAN, PBEsol and RPBE that flux has a lower activation energy along the boundary. They span 0.04 eV, or 7% of the largest."}, "log10_rates": {"about": "The common logarithm of (kT/h) exp(−E/kT), per second, with that activation energy as E. The prefactor is assumed, and entropies and correlation are left out, so it may be off by a few powers of ten.", "at_100_C": {"easiest direction": {"r²SCAN": 7.4, "PBEsol": 6.7, "RPBE": 7.6, "spread": 0.9}, "perfect crystal": {"r²SCAN": 10.6, "PBEsol": 10.7, "RPBE": 10.7, "spread": 0.1}}, "at_400_C": {"easiest direction": {"r²SCAN": 10.1, "PBEsol": 9.7, "RPBE": 10.2, "spread": 0.5}, "perfect crystal": {"r²SCAN": 11.9, "PBEsol": 11.9, "RPBE": 11.9, "spread": 0.0}}}}, "structures": {"of": "H as an interstitial, at the boundary, relaxed in r²SCAN", "cell_A": [[7.8769, 4.9818, 0.0], [-7.8769, 4.9818, 0.0], [0.0, 0.0, 26.3914]], "boundary_at_z_A": 13.2, "symbols": "Mo Mo Mo Mo Mo Mo Mo Mo Mo Mo Mo Mo Mo Mo Mo Mo Mo Mo Mo Mo Mo Mo Mo Mo Mo Mo Mo Mo Mo Mo Mo Mo Mo Mo Mo Mo Mo Mo Mo Mo Mo Mo Mo Mo Mo Mo Mo Mo Mo Mo Mo Mo Mo Mo Mo Mo Mo Mo Mo Mo Mo Mo Mo Mo Mo Mo Mo Mo Mo Mo Mo Mo Mo Mo Mo Mo Mo Mo Mo Mo Mo Mo Mo Mo Mo Mo Mo Mo Mo Mo Mo Mo Mo Mo Mo Mo Mo Mo Mo Mo Mo Mo Mo Mo Mo Mo Mo Mo Mo Mo Mo Mo Mo Mo Mo Mo Mo Mo Mo Mo Mo Mo Mo Mo Mo Mo Mo Mo Mo Mo H", "lowest_form_A": [[-3.15, 9.43, 0.0], [-3.57, 6.48, 1.19], [-2.73, 6.48, 25.2], [0.0, 9.43, 0.0], [-0.42, 6.48, 1.19], [0.42, 6.48, 25.2], [1.58, 4.44, 0.0], [1.15, 1.5, 1.19], [2.0, 1.5, 25.2], [3.15, 9.43, 0.0], [2.73, 6.48, 1.19], [3.57, 6.48, 25.2], [6.3, 9.43, 0.0], [5.88, 6.48, 1.19], [6.72, 6.48, 25.2], [-1.89, 8.48, 2.11], [-1.91, 5.47, 3.11], [-3.48, 7.48, 4.12], [-1.9, 9.46, 5.1], [-1.9, 6.47, 6.09], [-3.47, 8.47, 7.1], [-3.47, 5.48, 8.09], [-1.89, 7.46, 9.07], [-0.33, 9.47, 10.08], [-3.45, 6.46, 11.06], [-1.97, 8.47, 11.98], [-1.57, 5.52, 13.18], [-1.16, 8.46, 14.39], [-2.85, 6.45, 15.34], [-2.82, 9.47, 16.31], [-1.25, 7.46, 17.32], [-2.83, 5.48, 18.3], [-2.83, 8.47, 19.29], [-1.25, 6.47, 20.3], [-1.25, 9.46, 21.29], [-2.82, 7.48, 22.28], [-4.39, 5.47, 23.28], [-1.26, 8.48, 24.28], [1.26, 8.48, 2.11], [1.24, 5.47, 3.11], [-0.32, 7.48, 4.12], [1.25, 9.46, 5.1], [1.25, 6.47, 6.09], [-0.32, 8.47, 7.1], [-0.32, 5.48, 8.09], [1.26, 7.46, 9.07], [2.82, 9.47, 10.08], [-0.3, 6.46, 11.07], [1.17, 8.46, 12.0], [1.57, 5.52, 13.19], [1.98, 8.44, 14.4], [0.31, 6.46, 15.31], [0.32, 9.47, 16.31], [1.9, 7.46, 17.32], [0.32, 5.48, 18.3], [0.32, 8.47, 19.29], [1.9, 6.47, 20.3], [1.9, 9.46, 21.29], [0.33, 7.48, 22.28], [-1.24, 5.47, 23.28], [1.89, 8.48, 24.28], [2.83, 3.5, 2.11], [2.82, 0.49, 3.11], [1.25, 2.5, 4.12], [2.83, 4.48, 5.1], [2.82, 1.49, 6.09], [1.25, 3.49, 7.1], [1.26, 0.5, 8.09], [2.83, 2.48, 9.08], [4.4, 4.49, 10.08], [1.27, 1.48, 11.08], [2.75, 3.48, 12.0], [3.14, 0.54, 13.2], [3.55, 3.48, 14.41], [1.88, 1.47, 15.32], [1.9, 4.49, 16.31], [3.47, 2.48, 17.32], [1.9, 0.49, 18.3], [1.9, 3.49, 19.29], [3.48, 1.49, 20.3], [3.48, 4.48, 21.3], [1.9, 2.49, 22.28], [0.33, 0.49, 23.28], [3.47, 3.5, 24.28], [4.41, 8.48, 2.11], [4.39, 5.47, 3.11], [2.83, 7.48, 4.12], [4.4, 9.46, 5.1], [4.4, 6.47, 6.09], [2.83, 8.47, 7.1], [2.83, 5.48, 8.09], [4.41, 7.46, 9.08], [5.98, 9.47, 10.09], [2.84, 6.46, 11.08], [4.32, 8.45, 12.0], [4.73, 5.52, 13.2], [5.14, 8.45, 14.4], [3.46, 6.46, 15.31], [3.48, 9.47, 16.31], [5.05, 7.46, 17.32], [3.48, 5.48, 18.3], [3.47, 8.47, 19.29], [5.05, 6.47, 20.3], [5.05, 9.46, 21.29], [3.48, 7.48, 22.28], [1.91, 5.47, 23.28], [5.04, 8.48, 24.28], [7.56, 8.48, 2.11], [7.54, 5.47, 3.11], [5.98, 7.48, 4.12], [7.55, 9.46, 5.1], [7.55, 6.47, 6.09], [5.98, 8.47, 7.1], [5.98, 5.48, 8.1], [7.56, 7.46, 9.07], [9.13, 9.47, 10.08], [5.99, 6.46, 11.08], [7.48, 8.45, 12.0], [7.89, 5.52, 13.2], [8.29, 8.46, 14.39], [6.61, 6.46, 15.31], [6.63, 9.47, 16.31], [8.2, 7.46, 17.32], [6.62, 5.48, 18.3], [6.62, 8.47, 19.29], [8.2, 6.47, 20.3], [8.2, 9.46, 21.29], [6.63, 7.48, 22.28], [5.06, 5.47, 23.28], [8.19, 8.48, 24.28], [-3.15, 6.75, 13.23]], "top_of_the_easiest_route_A": [[-3.15, 9.43, 0.0], [-3.57, 6.48, 1.19], [-2.73, 6.48, 25.2], [0.0, 9.43, 0.0], [-0.42, 6.48, 1.19], [0.42, 6.48, 25.2], [1.58, 4.44, 0.0], [1.15, 1.5, 1.19], [2.0, 1.5, 25.2], [3.15, 9.43, 0.0], [2.73, 6.48, 1.19], [3.57, 6.48, 25.2], [6.3, 9.43, 0.0], [5.88, 6.48, 1.19], [6.72, 6.48, 25.2], [-1.89, 8.48, 2.11], [-1.91, 5.47, 3.11], [-3.48, 7.48, 4.11], [-1.9, 9.46, 5.1], [-1.9, 6.47, 6.09], [-3.48, 8.47, 7.1], [-3.48, 5.48, 8.09], [-1.9, 7.47, 9.07], [-0.33, 9.47, 10.08], [-3.46, 6.46, 11.08], [-1.98, 8.46, 12.0], [-1.57, 5.52, 13.19], [-1.18, 8.42, 14.4], [-2.84, 6.46, 15.32], [-2.82, 9.47, 16.31], [-1.25, 7.46, 17.33], [-2.83, 5.48, 18.31], [-2.82, 8.47, 19.3], [-1.25, 6.47, 20.31], [-1.25, 9.46, 21.3], [-2.82, 7.48, 22.28], [-4.39, 5.47, 23.28], [-1.26, 8.48, 24.28], [1.26, 8.48, 2.11], [1.24, 5.47, 3.11], [-0.33, 7.48, 4.11], [1.25, 9.46, 5.1], [1.25, 6.47, 6.09], [-0.33, 8.47, 7.1], [-0.32, 5.48, 8.09], [1.25, 7.46, 9.07], [2.83, 9.47, 10.08], [-0.31, 6.46, 11.07], [1.18, 8.43, 11.99], [1.58, 5.52, 13.2], [1.98, 8.46, 14.4], [0.32, 6.46, 15.32], [0.33, 9.47, 16.31], [1.9, 7.47, 17.32], [0.33, 5.48, 18.31], [0.32, 8.47, 19.3], [1.9, 6.47, 20.3], [1.9, 9.46, 21.3], [0.33, 7.48, 22.28], [-1.24, 5.47, 23.28], [1.89, 8.48, 24.28], [2.83, 3.5, 2.11], [2.82, 0.49, 3.11], [1.25, 2.5, 4.11], [2.82, 4.48, 5.1], [2.82, 1.49, 6.09], [1.25, 3.49, 7.09], [1.25, 0.5, 8.09], [2.83, 2.48, 9.07], [4.4, 4.49, 10.08], [1.28, 1.46, 11.05], [2.75, 3.48, 11.99], [3.15, 0.53, 13.19], [3.56, 3.47, 14.39], [1.89, 1.48, 15.32], [1.92, 4.5, 16.33], [3.48, 2.48, 17.32], [1.9, 0.5, 18.3], [1.9, 3.49, 19.3], [3.48, 1.49, 20.3], [3.48, 4.48, 21.3], [1.9, 2.5, 22.28], [0.34, 0.49, 23.28], [3.47, 3.5, 24.28], [4.41, 8.48, 2.11], [4.39, 5.47, 3.11], [2.82, 7.48, 4.11], [4.4, 9.46, 5.1], [4.4, 6.47, 6.09], [2.82, 8.47, 7.1], [2.83, 5.48, 8.09], [4.4, 7.46, 9.07], [5.96, 9.47, 10.07], [2.84, 6.46, 11.08], [4.32, 8.45, 12.0], [4.73, 5.51, 13.2], [5.13, 8.46, 14.41], [3.46, 6.46, 15.31], [3.48, 9.47, 16.31], [5.05, 7.46, 17.32], [3.48, 5.48, 18.31], [3.48, 8.47, 19.3], [5.05, 6.47, 20.3], [5.06, 9.46, 21.3], [3.48, 7.48, 22.28], [1.91, 5.47, 23.28], [5.04, 8.48, 24.28], [7.56, 8.48, 2.11], [7.54, 5.47, 3.11], [5.98, 7.48, 4.11], [7.55, 9.46, 5.1], [7.55, 6.47, 6.09], [5.97, 8.47, 7.09], [5.98, 5.48, 8.09], [7.56, 7.46, 9.06], [9.12, 9.47, 10.07], [5.99, 6.46, 11.07], [7.5, 8.51, 11.95], [7.88, 5.43, 13.2], [8.26, 8.5, 14.45], [6.6, 6.44, 15.34], [6.63, 9.48, 16.33], [8.2, 7.46, 17.33], [6.63, 5.48, 18.31], [6.63, 8.47, 19.3], [8.2, 6.47, 20.31], [8.21, 9.46, 21.3], [6.63, 7.48, 22.28], [5.06, 5.47, 23.28], [8.19, 8.48, 24.28], [0.0, 2.25, 13.2]]}, "run_times": ["search for forms and paths on the learned potential PET-MAD, 13 runs (128 to 131 atoms): 2 to 336 s each on 8 vCPUs (AMD EPYC, Intel Xeon).", "search for forms and paths on the learned potential PET-MAD (131 atoms): 1,082 s on 16 vCPUs (AMD EPYC).", "r²SCAN relaxations of forms, paths and saddles in the DFT code, 22 runs (128 to 131 atoms): 92 to 3,806 s each on 8 vCPUs (AMD EPYC, Intel Xeon).", "r²SCAN single point, with a search for lower electronic states, in the DFT code, 14 runs (130 to 131 atoms): 45 to 62 s each on one H100.", "PBEsol stresses of the perfect crystal, for its lattice, in the DFT code (1 atoms): 5 s on 16 vCPUs (AMD EPYC).", "PBEsol single point, with a search for lower electronic states, in the DFT code, 8 runs (130 to 131 atoms): 24 to 29 s each on one H100.", "RPBE stresses of the perfect crystal, for its lattice, in the DFT code (1 atoms): 4 s on 16 vCPUs (AMD EPYC).", "RPBE single point, with a search for lower electronic states, in the DFT code, 8 runs (130 to 131 atoms): 25 to 32 s each on one H100.", "r²SCAN relaxations of forms, paths and saddles in the DFT code, in which at least one calculation stopped for want of memory: 2,195 s on 8 vCPUs (Intel Xeon).", "r²SCAN relaxations of forms, paths and saddles in the DFT code (131 atoms): 1,951 s on 16 vCPUs (Intel Xeon).", "r²SCAN single point, with a search for lower electronic states, in the DFT code, 3 runs (129 to 130 atoms): 32 to 46 s each on one H200.", "r²SCAN single point, with a search for lower electronic states, in the DFT code, 2 runs (128 atoms): 387 to 476 s each on 16 vCPUs (AMD EPYC).", "PBEsol single point, with a search for lower electronic states, in the DFT code, 3 runs (128 to 129 atoms): 30 to 31 s each on one H200.", "RPBE single point, with a search for lower electronic states, in the DFT code, 3 runs (128 to 129 atoms): 20 to 23 s each on one H200.", "PBEsol single point, with a search for lower electronic states, in the DFT code (128 atoms): 217 s on 16 vCPUs (AMD EPYC).", "RPBE single point, with a search for lower electronic states, in the DFT code (128 atoms): 160 s on 16 vCPUs (AMD EPYC)."]}